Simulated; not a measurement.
{"formula": "FrGeAt3", "space_group": "R3m", "property": "Bader charges", "method": {"name": "r²SCAN+rVV10, with Bader's analysis of the density", "program": "our DFT code", "known_error": "In our tests on over 100 crystals, our DFT code's and VASP's mean charges of an element differed by 0.01 e in the median, and by about 0.3 e at most, in perchlorates, where our DFT code's match a calculation with all the electrons."}, "notes": ["A Bader charge is not an oxidation state: in a salt it's usually smaller, and in an alloy it also counts how the atoms share the space.", "Our own script averages the atoms' charges, and gives any maximum of the density on a bond between two like atoms of a non-metal or metalloid to those atoms.", "The values leave out spin–orbit coupling.", "The remaining notes are on the crystal's structure and ground state.", "Nearly all the compounds of At and Fr from which the hull is built are copies of like elements' compounds, so a missing competing phase is likelier than usual.", "Spin–orbit coupling, left out unless a result names it, is strong in At. In our r²SCAN tests it raised four astatides' formation energies by 0.2 eV per At atom, lowered KAtF₄'s by as much, and narrowed the astatides' gaps by up to 0.9 eV.", "The ground state's two gaps alone don't show whether spin–orbit coupling has inverted the bands.", "With spin–orbit coupling a gap in r²SCAN+rVV10 is usually too narrow, unless the bands are inverted, so it needn't be nearer the real one than the gap without."], "caution": "The crystal's structure or ground state is in some doubt; see the notes after the results.", "values": {"mean_charges_e": {"Fr": 0.83, "Ge": 0.51, "At": -0.45}, "mean_basin_volumes_Å3": {"Fr": 47.7, "Ge": 21.2, "At": 53.1}}, "structure": {"cell": {"a": 8.539, "c": 10.837}, "sites": [["Fr", "3a", 0, 0, 0], ["Ge", "3a", 0, 0, 0.4598], ["At", "9b", 0.1678, 0.8322, 0.3323]], "relaxed_in": "r²SCAN+rVV10", "starting_structure": "a guess, made by putting other elements into another crystal's structure, with its cell estimated from like compounds, by learned potentials and a fit to DFT's volumes"}, "ground_state": {"method": "r²SCAN+rVV10", "program": "our DFT code", "energy_above_hull_meV_per_atom": 0, "magnetic_order": "none"}, "notes_on_the_results": {"notes": ["The remaining notes are on the crystal's structure and ground state.", "At its size, the gap in r²SCAN+rVV10 is typically 20 to 40% too narrow, by our tests, and can be under half the real one."]}, "run_times": {"this_property": ["Our DFT code, r²SCAN+rVV10 single point with Bader charges (5 atoms, 196 k-points): 38 s on 4 vCPUs (Intel Xeon)."]}}